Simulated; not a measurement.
{"series": "The size of Sb on a site of Hf in crystals with a gap, at the charge +1", "what_changes": "the host", "about": "These values are gathered from the members' own records, and the series may have further members that aren't given here. A pair of members is compared in the methods that have both. The methods disagree on it if two put it in opposite orders, each by more than any stated margin, and it's otherwise too close to tell if one is within that margin. Signs are counted likewise. A percentage is null where the mean size is within the margin. Agreement between methods doesn't show that they're right.", "quantities": [{"quantity": "the relaxation volume with the Fermi level tied to the conduction band's edge, in Å³", "methods_and_checks": ["Plane-wave PAW DFT, from supercells' stresses, with each method on its own lattice. Against measurements, and as a share of their mean size, HSE06 missed the volumes of 12 dopants in Si, Ge, GaAs and diamond by 20% on average, the pressure shifts of 16 levels in Si, Ge, GaAs and InP by 19%, and the traceless dipoles of 6 defects in Si and diamond by 26%, with every clear sign right. Most of those levels' shifts are largely the band's own. No other host was checked, and so no oxide or nitride."], "members": [{"member": "polar Hf0.5Zr0.5O2 with its cations ordered", "HSE06": 3.4, "DD-r²SCAN": 3.0, "r²SCAN": 3.2}, {"member": "zircon-type HfSiO4", "HSE06": -0.7, "DD-r²SCAN": -1.3, "r²SCAN": 0.0}], "agreement": {"margin": 0.7, "all methods": {"on_each_member's_sign": {"agree": 1, "disagree": 0, "too_close_to_tell": 1}, "on_each_pair's_order": {"agree": 1, "disagree": 0}}, "DD-r²SCAN against HSE06": {"on_each_member's_sign": {"agree": 1, "disagree": 0, "too_close_to_tell": 1}, "on_each_pair's_order": {"agree": 1, "disagree": 0}, "mean_difference": -0.5, "mean_absolute_difference_as_percent_of_the_mean_size": 24.4, "mean_absolute_difference_in_changes_between_members_as_percent_of_their_mean_size": 4.9}, "r²SCAN against HSE06": {"on_each_member's_sign": {"agree": 1, "disagree": 0, "too_close_to_tell": 1}, "on_each_pair's_order": {"agree": 1, "disagree": 0}, "mean_difference": 0.25, "mean_absolute_difference_as_percent_of_the_mean_size": 22.0, "mean_absolute_difference_in_changes_between_members_as_percent_of_their_mean_size": 22.0}}}]}